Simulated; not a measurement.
{"subject": "The ideal tensile strength of the (112)[1-10] symmetric tilt boundary of WSi2 (C11b)", "series": ["Tensile strength of grain boundaries in WSi2 (C11b): symmetric tilt about [1-10]", "Tensile strength of grain boundaries in WSi2 (C11b): twins by 180° about the boundary's normal", "Tensile strength of the (112)[1-10] symmetric tilt boundary in C11b crystals"], "method": "Plane-wave PAW DFT in VASP 6.6.1 (our patched build, which its runs name), at 0 K, without vibrations or spin–orbit coupling. A periodic bicrystal is stretched along its boundaries' normal, with its width held at the bulk's and no shear strain, and its atoms are relaxed at each step. The strength is the highest normal stress on that path. r²SCAN, PBEsol and RPBE each have a path of their own, on their own lattice and with their own random shaking. The cell is too small for a crack or a dislocation to start locally, so this is an ideal strength, far above a real one. The cell has 42 sites, is 4.5 Å across at its narrowest, and has two equivalent boundaries about 14 Å apart. Their starting form was proposed by a search on potentials, relaxed by DFT in our DFT code, and scaled to VASP's lattice. Strains count from that clean cell's height. The steps are of 3% strain, until the stress has fallen by a fifth, or for three steps after its highest. A bicrystal goes on past such a fall while it has slid more than it has opened, and for up to six steps after its highest while its stress is rising again. Two more, of 1.5% and 0.75%, then start from the highest point so far, and from any earlier peak that it fell a fifth from. Each step's start is shaken by 0.02 Å, and relaxed without symmetry, by an optimiser of ours, to 0.008 eV/Å, or until its stress is 30% under the highest. So a stress that is marked as not fully relaxed shows only where we stopped, and might have fallen to nothing. No test for saddles follows, and the highest point usually lies slightly past an instability. The perfect crystal is stretched along the same direction, but unshaken and in its smallest cell, so no slip or longer wave can lower its strength. The datasets are Si and W_sv, the cutoff is 450 eV, and the Gaussian smearing is 0.15 eV. The bicrystal's mesh is 6×6×1. Stresses are corrected for the basis's own (Pulay) stress, which was found from the bulk's energies, and is +0.0 GPa in r²SCAN. The k-points that are listed for the lattice's runs are counted before the crystal's symmetry reduced them. The paths have no spin. r²SCAN's highest point is also solved from a start with parallel moments on its transition metals, though a rough first run in PBEsol can remove weak ones.", "known_errors": "In our tests, other shaking and a finer k-mesh changed 15 strengths of six boundaries by a median 2%, but one by over 10% (Cu with Bi), and moved Cu's stresses before the peak by up to 9% of its strength, and Al's by about 5%. Merely rerunning an Ir boundary that rearranges changed its strength by up to 12%. Doubling the cell's narrow side lowered the strength of Mo's Σ5 (310) by 11%, and made the Σ3 (111) of Mo and W give way sooner too, but didn't change that of NiAl's Σ5 (310). A second code, our DFT code, with the unstretched cell's height and shear relaxed, gave seven r²SCAN strengths from 5% lower to 0.5% higher. ", "lab_check": "Ideal strengths of grain boundaries have no lab check, as real ones fail from flaws at far lower stresses.", "the_perfect_crystal": {"strain_percent_and_stress_GPa": {"r²SCAN": [[0.0, 0.0], [3.0, 13.7], [6.0, 24.0], [9.0, 31.2], [12.0, 35.6], [15.0, 37.0], [15.75, 36.9], [16.5, 36.5], [18.0, 35.2], [21.0, 31.5], [24.0, 28.1]], "PBEsol": [[0.0, 0.2], [3.0, 13.6], [6.0, 23.5], [9.0, 30.5], [12.0, 34.7], [15.0, 36.3], [15.75, 36.4], [16.5, 36.3], [18.0, 35.6], [21.0, 32.9], [24.0, 30.3]], "RPBE": [[0.0, 0.1], [3.0, 12.4], [6.0, 21.4], [9.0, 27.7], [12.0, 31.3], [15.0, 32.5], [15.75, 32.5], [16.5, 32.2], [18.0, 31.3], [21.0, 28.6], [24.0, 26.2]]}, "strength_GPa": {"r²SCAN": 37.0, "PBEsol": 36.4, "RPBE": 32.5}, "r²SCAN_at_the_highest_stress": {"mean_sideways_stress_GPa": 10.1, "shear_stress_on_the_plane_GPa": 2.5}}, "the_boundary": {"strain_percent_and_stress_GPa": {"r²SCAN": [[0.0, 0.0], [3.0, 11.5], [6.0, 19.5], [9.0, 23.6], [9.75, 22.8], [10.5, 22.3], [12.0, 15.5, "not fully relaxed"]], "PBEsol": [[0.0, 0.4], [3.0, 11.6], [6.0, 19.6], [9.0, 24.3], [12.0, 26.7], [13.5, 27.3], [14.25, 18.2, "not fully relaxed"], [15.0, 18.1, "not fully relaxed"]], "RPBE": [[0.0, 0.2], [3.0, 10.4], [6.0, 17.5], [9.0, 21.5], [10.5, 22.7], [11.25, 23.1], [12.0, 13.1, "not fully relaxed"]]}, "strength_GPa": {"r²SCAN": 23.6, "PBEsol": 27.3, "RPBE": 23.1}, "r²SCAN_at_the_highest_stress": {"mean_sideways_stress_GPa": 8.6, "shear_stress_on_the_plane_GPa": 0.0}, "r²SCAN_structures": {"most_stretched_bond": {"atoms": "Si–W", "length_A": {"at_0_percent": 2.76, "at_the_highest_stress": 3.28}, "its_nearer_atom_from_a_boundary_A": 0.0}, "roomiest_hole": {"at_0_percent": {"radius_to_the_nearest_nucleus_A": 2.3, "that_atom's_first_distance_from_a_boundary_A": 2}, "at_the_highest_stress": {"radius_to_the_nearest_nucleus_A": 2.5, "that_atom's_first_distance_from_a_boundary_A": 2}, "at_12_percent_not_fully_relaxed": {"radius_to_the_nearest_nucleus_A": 2.6, "that_atom's_first_distance_from_a_boundary_A": 1}}, "largest_sideways_slip_between_neighbours_A": {"at_the_highest_stress": 0.2, "at_12_percent_not_fully_relaxed": 0.4}}}, "result": {"strength_GPa": {"r²SCAN": 23.6, "PBEsol": 27.3, "RPBE": 23.1}, "change_from_the_perfect_crystal_percent": {"r²SCAN": -36.2, "PBEsol": -25.2, "RPBE": -28.8}, "agreement": "The methods span 15% of the highest strength. In r²SCAN, PBEsol and RPBE it's weaker than the perfect crystal."}, "structure": {"about": "The bicrystal at its highest stress, relaxed in r²SCAN, in Cartesian Å. Its boundaries began near 0.5 and 0.0 of its height.", "cell": [[4.544, 0.0, 0.0], [0.0, 4.516, 0.0], [0.0, 0.0, 30.822]], "atoms": ["W 1.14 0.36 -0.01", "Si 3.41 3.98 1.24", "Si 1.14 2.60 1.38", "W 3.41 1.66 2.54", "Si 1.14 0.59 3.26", "Si 3.41 3.91 3.90", "W 1.14 2.82 4.62", "Si 3.41 1.68 5.25", "Si 1.14 0.55 6.01", "W 3.41 3.96 6.68", "Si 1.14 2.84 7.34", "Si 3.41 1.70 8.09", "W 1.14 0.58 8.74", "Si 3.41 3.98 9.42", "Si 1.14 2.85 10.17", "W 3.41 1.72 10.81", "Si 1.14 0.63 11.52", "Si 3.41 3.95 12.17", "W 1.13 2.88 12.88", "Si 3.41 1.92 14.01", "Si 1.14 0.55 14.18", "W 3.41 4.16 15.40", "Si 1.14 0.54 16.65", "Si 3.41 1.92 16.79", "W 1.14 2.87 17.95", "Si 3.41 3.93 18.68", "Si 1.14 0.62 19.31", "W 3.41 1.71 20.03", "Si 1.14 2.84 20.67", "Si 3.41 3.97 21.42", "W 1.14 0.57 22.10", "Si 3.41 1.69 22.75", "Si 1.14 2.83 23.50", "W 3.41 3.94 24.15", "Si 1.14 0.54 24.83", "Si 3.41 1.67 25.58", "W 1.14 2.80 26.22", "Si 3.41 3.90 26.93", "Si 1.14 0.57 27.58", "W 3.41 1.65 28.29", "Si 1.14 2.61 29.42", "Si 3.41 3.97 29.60"]}, "run_times": ["r²SCAN stresses of the perfect crystal, for its lattice, in VASP (3 atoms): 4,385 s on 16 vCPUs (AMD EPYC).", "PBEsol stresses of the perfect crystal, for its lattice, in VASP (3 atoms): 1,190 s on 16 vCPUs (AMD EPYC).", "RPBE stresses of the perfect crystal, for its lattice, in VASP (3 atoms): 926 s on 16 vCPUs (AMD EPYC).", "r²SCAN relaxation in VASP, 7 runs (42 atoms): 477 to 3,392 s each on 32 vCPUs (AMD EPYC, Intel Xeon).", "r²SCAN single point from other starting moments in VASP (42 atoms): 550 s on 32 vCPUs (AMD EPYC).", "PBEsol relaxation in VASP, 8 runs (42 atoms): 290 to 1,299 s each on 32 vCPUs (AMD EPYC).", "RPBE relaxation in VASP, 7 runs (42 atoms): 221 to 1,848 s each on 32 vCPUs (AMD EPYC, Intel Xeon).", "r²SCAN relaxation in VASP, 11 runs (3 atoms): 150 to 287 s each on 16 vCPUs (AMD EPYC, Intel Xeon).", "r²SCAN single point from other starting moments in VASP (3 atoms): 281 s on 16 vCPUs (AMD EPYC).", "PBEsol relaxation in VASP, 11 runs (3 atoms): 59 to 105 s each on 16 vCPUs (AMD EPYC, Intel Xeon).", "RPBE relaxation in VASP, 11 runs (3 atoms): 49 to 113 s each on 16 vCPUs (AMD EPYC, Intel Xeon)."]}